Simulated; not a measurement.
{"formula": "Ba2SnTe4", "space_group": "P2_1/c", "property": "band gap", "method": {"name": "HSE06, without phonons or spin–orbit coupling, but for the values that name the coupling", "program": "dft", "known_error": "In our tests on 150 semiconductors to which it gave 1 to 4 eV, HSE06 missed the measured gap by 0.3 eV on average, and was up to about 1 eV too narrow in ionic ones."}, "notes": ["The change that spin–orbit coupling makes to the gap is from HSE06 made self-consistent with it.", "HSE06's band edges weren't searched for again with the coupling, so its gap with that may really be narrower.", "In our tests on 16 gaps under 4 eV, HSE06 with the coupling was 0.2 eV narrower than measured on average, and it can be 1 eV narrower in an ionic crystal."], "caution": "The crystal's structure or ground state is in some doubt; see the notes after the results.", "values": {"band_gap_eV": 1.38, "gap_type": "direct", "valence_top_at": "Γ", "conduction_bottom_at": "Γ", "least_direct_gap_eV": 1.38, "band_gap_with_spin_orbit_eV": 1.24, "least_direct_gap_with_spin_orbit_eV": 1.24}, "structure": {"cell": {"a": 8.98, "b": 10.096, "c": 13.217, "beta": 114.03}, "sites": [["Ba", "4e", 0.0365, 0.1361, 0.3393], ["Ba", "4e", 0.4067, 0.1199, 0.1549], ["Sn", "4e", 0.3091, 0.6813, 0.9909], ["Te", "4e", 0.0701, 0.6339, 0.4612], ["Te", "4e", 0.2522, 0.6246, 0.7738], ["Te", "4e", 0.2693, 0.0285, 0.6118], ["Te", "4e", 0.3997, 0.1869, 0.8893]], "relaxed_in": "r²SCAN+rVV10", "starting_structure": "a guess, made by putting other elements into another crystal's structure, and relaxing or resizing it with learned potentials"}, "ground_state": {"method": "r²SCAN+rVV10", "program": "dft", "energy_above_hull_meV_per_atom": 16, "band_gap_eV": 1.06, "band_gap_with_spin_orbit_eV": 0.94, "magnetic_order": "none"}, "notes_on_the_results": {"notes": ["The remaining notes are on the crystal's structure and ground state.", "An estimate puts this formula's other structure higher. It rests on a stored DFT result in the DFT code's r²SCAN, shifted by a fit to the scale of the DFT code's r²SCAN+rVV10. Only the shift depends on a structure that a learned potential relaxed.", "The ground state's band edges weren't searched for again with spin–orbit coupling, so its gap with that may be too wide."]}, "run_times": {"this_property": ["HSE06 single point with band energies (28 atoms, 6 k-points, bands at 6 k-points): 49 s on 32 vCPUs (AMD EPYC).", "HSE06 single point (28 atoms, 4 k-points): 23 s on 32 vCPUs (AMD EPYC).", "HSE06+SOC single point (28 atoms, 4 k-points): 2.0 min on 32 vCPUs (AMD EPYC).", "Together these used 1.7 vCPU-hours."]}}